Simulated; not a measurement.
{"series": "On oxides, Hacac hands one acac to a metal atom, while the rest of it bonds to an O atom", "what_changes": "the surface", "about": "These values are gathered from the members' own records, and the series may have further members that aren't given here. A pair of members is compared in the methods that have both. The methods disagree on it if two put it in opposite orders, each by more than any stated margin, and it's otherwise too close to tell if one is within that margin. Signs are counted likewise. A percentage is null where the mean size is within the margin. Agreement between methods doesn't show that they're right.", "quantities": [{"quantity": "the barrier from the lowest earlier minimum on the surface to the saddle, in eV", "methods_and_checks": ["A model of a step in thermal atomic layer etching. Materials and reagents are varied systematically, so this pair needn't be a known or workable etch. A star marks what is bound to the surface. Each gas is the one written molecule, though some would condense or form dimers, as those of Al and Ga do strongly. Plane-wave PAW DFT on slabs in the DFT code, with no zero-point terms. A learned potential proposed the structures, r²SCAN+rVV10 converged them, and any other method is a single point on those. This sort of step hasn't been checked against measurements on surfaces. RPBE has no dispersion term, so can put a state that dispersion binds, as it does a large adsorbed molecule, far too high. The methods' agreement is therefore also counted without it. A search with twice the effort and another seed led DFT to a highest saddle or a product over 0.1 eV lower in 8 of 28 repeated cases (by up to 1.19 eV), and to another sort of outcome in 3. On bare oxides alone, it found a lower one in 4 of 7."], "members": [{"member": "amorphous SiO₂ with 1.4 free OH per nm²", "note": "O* + Hacac → O–H* + acac*. acac is acetylacetonate. H goes to a bridging O of the same Si atom. No path was converged up to one of its minima, so a higher saddle may lie there. The reacting Si is in a strained three-membered ring, so it's probably more reactive than most of a silica surface. It's on the prepared surface, which can rebuild to a lower form. Its own record lists a doubt. It counts from the gas bound at another site.", "r²SCAN+rVV10": 1.89, "HSE06-D3(BJ)": 1.89, "rev-vdW-DF2": 1.85, "RPBE": 1.47, "ωB97M-V": 1.91}, {"member": "bare CuO(111)", "note": "O* + Hacac → O–H* + acac*. acac is acetylacetonate. H goes to a bridging O of the same Cu atom. A path with no barrier was found."}, {"member": "bare Cu₂O(111)", "note": "O* + Hacac → O–H* + acac*. acac is acetylacetonate. H goes to a bridging O that isn't bonded to that Cu atom. Its own record lists a doubt.", "r²SCAN+rVV10": 0.06, "HSE06-D3(BJ)": -0.02, "rev-vdW-DF2": 0.07, "RPBE": 0.09}, {"member": "bare MgO(100)", "note": "O* + Hacac → O–H* + acac*. acac is acetylacetonate. H goes to a bridging O of the same Mg atom. A path with no barrier was found."}, {"member": "bare NiO(100)", "note": "O* + Hacac → O–H* + acac*. acac is acetylacetonate. H goes to a bridging O of the same Ni atom. A path with no barrier was found."}, {"member": "bare amorphous Al₂O₃", "note": "O* + Hacac → O–H* + acac*. acac is acetylacetonate. H goes to a bridging O of the same Al atom. A path with no barrier was found."}, {"member": "bare amorphous HfO₂", "note": "O* + Hacac → O–H* + acac*. acac is acetylacetonate. H goes to a bridging O that isn't bonded to that Hf atom. The path starts with the molecule's hydrogen bond already open. A path with no barrier was found."}, {"member": "bare anatase TiO₂(101)", "note": "O* + Hacac → O–H* + acac*. acac is acetylacetonate. H goes to a bridging O that isn't bonded to that Ti atom. DFT also followed a path whose top lies 0.17 eV lower. Its own record lists a doubt.", "r²SCAN+rVV10": 0.4, "HSE06-D3(BJ)": 0.5, "rev-vdW-DF2": 0.36, "RPBE": 0.32, "ωB97M-V": 0.52}, {"member": "bare bixbyite In₂O₃(111)", "note": "No reliable value was found."}, {"member": "bare bixbyite Sc₂O₃(111)", "note": "O* + Hacac → O–H* + acac*. acac is acetylacetonate. H goes to a bridging O of the same Sc atom. Its own record lists a doubt.", "r²SCAN+rVV10": 0.17, "HSE06-D3(BJ)": 0.15, "rev-vdW-DF2": 0.16, "RPBE": 0.1, "ωB97M-V": 0.2}, {"member": "bare bixbyite Y₂O₃(111)", "note": "O* + Hacac → O–H* + acac*. acac is acetylacetonate. H goes to a bridging O of the same Y atom. Its own record lists a doubt.", "r²SCAN+rVV10": 0.16, "HSE06-D3(BJ)": 0.15, "rev-vdW-DF2": 0.16, "RPBE": 0.09, "ωB97M-V": 0.16}, {"member": "bare hexagonal La₂O₃(0001)", "note": "O* + Hacac → O–H* + acac*. acac is acetylacetonate. H goes to a bridging O of the same La atom.", "r²SCAN+rVV10": 0.04, "HSE06-D3(BJ)": 0.01, "rev-vdW-DF2": 0.05, "RPBE": 0.05, "ωB97M-V": 0.02}, {"member": "bare monoclinic HfO₂(-111)", "note": "O* + Hacac → O–H* + acac*. acac is acetylacetonate. H goes to a bridging O of the same Hf atom. A path with no barrier was found."}, {"member": "bare monoclinic WO₃(001)", "note": "O* + Hacac → O–H* + acac*. acac is acetylacetonate. H goes to a bridging O that isn't bonded to that W atom. No path was converged up to one of its minima, so a higher saddle may lie there. Other bonds have also changed by the path's end. The gap all but closes on the way. Its path's highest saddle is another motion's."}, {"member": "bare monoclinic ZrO₂(-111)", "note": "O* + Hacac → O–H* + acac*. acac is acetylacetonate. H goes to a bridging O of the same Zr atom. A path with no barrier was found."}, {"member": "bare rutile SnO₂(110)", "note": "O* + Hacac → O–H* + acac*. acac is acetylacetonate. H goes to a bridging O that isn't bonded to that Sn atom. The path starts with the molecule's hydrogen bond already open. The gap all but closes on the way. A path with no barrier was found."}, {"member": "bare rutile TiO₂(110)", "note": "O* + Hacac → O–H* + acac*. acac is acetylacetonate. H goes to a bridging O that isn't bonded to that Ti atom. Its own record lists a doubt.", "r²SCAN+rVV10": 0.38, "HSE06-D3(BJ)": 0.36, "rev-vdW-DF2": 0.36, "RPBE": 0.36, "ωB97M-V": 0.33}, {"member": "bare wurtzite ZnO(10-10)", "note": "O* + Hacac → O–H* + acac*. acac is acetylacetonate. H goes to a bridging O of the same Zn atom. A path with no barrier was found."}, {"member": "bare α-Al₂O₃(0001)", "note": "O* + Hacac → O–H* + acac*. acac is acetylacetonate. H goes to a bridging O of the same Al atom. A path with no barrier was found."}, {"member": "bare α-MoO₃(010)", "note": "O* + Hacac → O–H* + acac*. acac is acetylacetonate. H goes to a terminal O of the same Mo atom. The gap all but closes on the way. HSE06-D3(BJ) is less sure here. Its own record lists a doubt.", "r²SCAN+rVV10": 0.99, "HSE06-D3(BJ)": 1.2, "rev-vdW-DF2": 1.08, "RPBE": 1.86}, {"member": "bare β-Ga₂O₃(010)", "note": "O* + Hacac → O–H* + acac*. acac is acetylacetonate. H goes to a bridging O of the same Ga atom. It's on the prepared surface, which can rebuild to a lower form. A path with no barrier was found."}], "agreement": {"margin": 0.03, "all methods but RPBE": {"on_each_member's_sign": {"agree": 6, "disagree": 0, "too_close_to_tell": 2}, "on_each_pair's_order": {"agree": 25, "disagree": 0, "too_close_to_tell": 3}}, "all methods": {"on_each_member's_sign": {"agree": 6, "disagree": 0, "too_close_to_tell": 2}, "on_each_pair's_order": {"agree": 22, "disagree": 2, "too_close_to_tell": 4}}, "HSE06-D3(BJ) against r²SCAN+rVV10": {"on_each_member's_sign": {"agree": 6, "disagree": 0, "too_close_to_tell": 2}, "on_each_pair's_order": {"agree": 25, "disagree": 0, "too_close_to_tell": 3}, "mean_difference": 0.0187, "mean_absolute_difference_as_percent_of_the_mean_size": 11.5, "mean_absolute_difference_in_changes_between_members_as_percent_of_their_mean_size": 14.8}, "rev-vdW-DF2 against r²SCAN+rVV10": {"on_each_member's_sign": {"agree": 8, "disagree": 0}, "on_each_pair's_order": {"agree": 25, "disagree": 0, "too_close_to_tell": 3}, "mean_difference": 0.0, "mean_absolute_difference_as_percent_of_the_mean_size": 5.4, "mean_absolute_difference_in_changes_between_members_as_percent_of_their_mean_size": 6.8}, "ωB97M-V against r²SCAN+rVV10": {"on_each_member's_sign": {"agree": 5, "disagree": 0, "too_close_to_tell": 1}, "on_each_pair's_order": {"agree": 13, "disagree": 0, "too_close_to_tell": 2}, "mean_difference": 0.0167, "mean_absolute_difference_as_percent_of_the_mean_size": 7.9, "mean_absolute_difference_in_changes_between_members_as_percent_of_their_mean_size": 10.0}, "RPBE against r²SCAN+rVV10": {"on_each_member's_sign": {"agree": 8, "disagree": 0}, "on_each_pair's_order": {"agree": 22, "disagree": 1, "too_close_to_tell": 5}, "mean_difference": 0.0313, "mean_absolute_difference_as_percent_of_the_mean_size": 38.4, "mean_absolute_difference_in_changes_between_members_as_percent_of_their_mean_size": 53.3}}}, {"quantity": "the largest rise on the whole way from the reactants to the products, any desorption included, in eV", "methods_and_checks": ["A model of a step in thermal atomic layer etching. Materials and reagents are varied systematically, so this pair needn't be a known or workable etch. A star marks what is bound to the surface. Each gas is the one written molecule, though some would condense or form dimers, as those of Al and Ga do strongly. Plane-wave PAW DFT on slabs in the DFT code, with no zero-point terms. A learned potential proposed the structures, r²SCAN+rVV10 converged them, and any other method is a single point on those. This sort of step hasn't been checked against measurements on surfaces. RPBE has no dispersion term, so can put a state that dispersion binds, as it does a large adsorbed molecule, far too high. The methods' agreement is therefore also counted without it. A search with twice the effort and another seed led DFT to a highest saddle or a product over 0.1 eV lower in 8 of 28 repeated cases (by up to 1.19 eV), and to another sort of outcome in 3. On bare oxides alone, it found a lower one in 4 of 7."], "members": [{"member": "amorphous SiO₂ with 1.4 free OH per nm²", "note": "O* + Hacac → O–H* + acac*. acac is acetylacetonate. H goes to a bridging O of the same Si atom. No path was converged up to one of its minima, so a higher saddle may lie there. The reacting Si is in a strained three-membered ring, so it's probably more reactive than most of a silica surface. It's on the prepared surface, which can rebuild to a lower form. Its own record lists a doubt. It counts from the gas bound at another site.", "r²SCAN+rVV10": 1.89, "HSE06-D3(BJ)": 1.89, "rev-vdW-DF2": 1.85, "RPBE": 1.47, "ωB97M-V": 1.91}, {"member": "bare CuO(111)", "note": "O* + Hacac → O–H* + acac*. acac is acetylacetonate. H goes to a bridging O of the same Cu atom. A path with no barrier was found. The rise from the adsorbed complex is unknown."}, {"member": "bare Cu₂O(111)", "note": "O* + Hacac → O–H* + acac*. acac is acetylacetonate. H goes to a bridging O that isn't bonded to that Cu atom. Its own record lists a doubt.", "r²SCAN+rVV10": 0.06, "HSE06-D3(BJ)": -0.02, "rev-vdW-DF2": 0.07, "RPBE": 0.09}, {"member": "bare MgO(100)", "note": "O* + Hacac → O–H* + acac*. acac is acetylacetonate. H goes to a bridging O of the same Mg atom. A path with no barrier was found. The rise from the adsorbed complex is unknown."}, {"member": "bare NiO(100)", "note": "O* + Hacac → O–H* + acac*. acac is acetylacetonate. H goes to a bridging O of the same Ni atom. A path with no barrier was found. The rise from the adsorbed complex is unknown."}, {"member": "bare amorphous Al₂O₃", "note": "O* + Hacac → O–H* + acac*. acac is acetylacetonate. H goes to a bridging O of the same Al atom. A path with no barrier was found. The rise from the adsorbed complex is unknown."}, {"member": "bare amorphous HfO₂", "note": "O* + Hacac → O–H* + acac*. acac is acetylacetonate. H goes to a bridging O that isn't bonded to that Hf atom. The path starts with the molecule's hydrogen bond already open. A path with no barrier was found. The rise from the adsorbed complex is unknown."}, {"member": "bare anatase TiO₂(101)", "note": "O* + Hacac → O–H* + acac*. acac is acetylacetonate. H goes to a bridging O that isn't bonded to that Ti atom. DFT also followed a path whose top lies 0.17 eV lower. Its own record lists a doubt.", "r²SCAN+rVV10": 0.4, "HSE06-D3(BJ)": 0.5, "rev-vdW-DF2": 0.36, "RPBE": 0.39, "ωB97M-V": 0.52}, {"member": "bare bixbyite In₂O₃(111)", "note": "No reliable value was found."}, {"member": "bare bixbyite Sc₂O₃(111)", "note": "O* + Hacac → O–H* + acac*. acac is acetylacetonate. H goes to a bridging O of the same Sc atom. Its own record lists a doubt.", "r²SCAN+rVV10": 0.17, "HSE06-D3(BJ)": 0.15, "rev-vdW-DF2": 0.16, "RPBE": 0.19, "ωB97M-V": 0.2}, {"member": "bare bixbyite Y₂O₃(111)", "note": "O* + Hacac → O–H* + acac*. acac is acetylacetonate. H goes to a bridging O of the same Y atom. Its own record lists a doubt.", "r²SCAN+rVV10": 0.16, "HSE06-D3(BJ)": 0.15, "rev-vdW-DF2": 0.16, "RPBE": 0.09, "ωB97M-V": 0.16}, {"member": "bare hexagonal La₂O₃(0001)", "note": "O* + Hacac → O–H* + acac*. acac is acetylacetonate. H goes to a bridging O of the same La atom.", "r²SCAN+rVV10": 0.04, "HSE06-D3(BJ)": 0.01, "rev-vdW-DF2": 0.05, "RPBE": 0.22, "ωB97M-V": 0.02}, {"member": "bare monoclinic HfO₂(-111)", "note": "O* + Hacac → O–H* + acac*. acac is acetylacetonate. H goes to a bridging O of the same Hf atom. A path with no barrier was found. The rise from the adsorbed complex is unknown."}, {"member": "bare monoclinic WO₃(001)", "note": "O* + Hacac → O–H* + acac*. acac is acetylacetonate. H goes to a bridging O that isn't bonded to that W atom. No path was converged up to one of its minima, so a higher saddle may lie there. Other bonds have also changed by the path's end. The gap all but closes on the way. Its path's highest saddle is another motion's."}, {"member": "bare monoclinic ZrO₂(-111)", "note": "O* + Hacac → O–H* + acac*. acac is acetylacetonate. H goes to a bridging O of the same Zr atom. A path with no barrier was found. The rise from the adsorbed complex is unknown."}, {"member": "bare rutile SnO₂(110)", "note": "O* + Hacac → O–H* + acac*. acac is acetylacetonate. H goes to a bridging O that isn't bonded to that Sn atom. The path starts with the molecule's hydrogen bond already open. The gap all but closes on the way. A path with no barrier was found. The rise from the adsorbed complex is unknown."}, {"member": "bare rutile TiO₂(110)", "note": "O* + Hacac → O–H* + acac*. acac is acetylacetonate. H goes to a bridging O that isn't bonded to that Ti atom. Its own record lists a doubt.", "r²SCAN+rVV10": 0.38, "HSE06-D3(BJ)": 0.36, "rev-vdW-DF2": 0.36, "RPBE": 0.52, "ωB97M-V": 0.33}, {"member": "bare wurtzite ZnO(10-10)", "note": "O* + Hacac → O–H* + acac*. acac is acetylacetonate. H goes to a bridging O of the same Zn atom. A path with no barrier was found. The rise from the adsorbed complex is unknown."}, {"member": "bare α-Al₂O₃(0001)", "note": "O* + Hacac → O–H* + acac*. acac is acetylacetonate. H goes to a bridging O of the same Al atom. A path with no barrier was found. The rise from the adsorbed complex is unknown."}, {"member": "bare α-MoO₃(010)", "note": "O* + Hacac → O–H* + acac*. acac is acetylacetonate. H goes to a terminal O of the same Mo atom. The gap all but closes on the way. HSE06-D3(BJ) is less sure here. Its own record lists a doubt.", "r²SCAN+rVV10": 0.99, "HSE06-D3(BJ)": 1.2, "rev-vdW-DF2": 1.08, "RPBE": 2.11}, {"member": "bare β-Ga₂O₃(010)", "note": "O* + Hacac → O–H* + acac*. acac is acetylacetonate. H goes to a bridging O of the same Ga atom. It's on the prepared surface, which can rebuild to a lower form. A path with no barrier was found. The rise from the adsorbed complex is unknown."}], "agreement": {"margin": 0.03, "all methods but RPBE": {"on_each_member's_sign": {"agree": 6, "disagree": 0, "too_close_to_tell": 2}, "on_each_pair's_order": {"agree": 25, "disagree": 0, "too_close_to_tell": 3}}, "all methods": {"on_each_member's_sign": {"agree": 6, "disagree": 0, "too_close_to_tell": 2}, "on_each_pair's_order": {"agree": 21, "disagree": 3, "too_close_to_tell": 4}}, "HSE06-D3(BJ) against r²SCAN+rVV10": {"on_each_member's_sign": {"agree": 6, "disagree": 0, "too_close_to_tell": 2}, "on_each_pair's_order": {"agree": 25, "disagree": 0, "too_close_to_tell": 3}, "mean_difference": 0.0187, "mean_absolute_difference_as_percent_of_the_mean_size": 11.5, "mean_absolute_difference_in_changes_between_members_as_percent_of_their_mean_size": 14.8}, "rev-vdW-DF2 against r²SCAN+rVV10": {"on_each_member's_sign": {"agree": 8, "disagree": 0}, "on_each_pair's_order": {"agree": 25, "disagree": 0, "too_close_to_tell": 3}, "mean_difference": 0.0, "mean_absolute_difference_as_percent_of_the_mean_size": 5.4, "mean_absolute_difference_in_changes_between_members_as_percent_of_their_mean_size": 6.8}, "ωB97M-V against r²SCAN+rVV10": {"on_each_member's_sign": {"agree": 5, "disagree": 0, "too_close_to_tell": 1}, "on_each_pair's_order": {"agree": 13, "disagree": 0, "too_close_to_tell": 2}, "mean_difference": 0.0167, "mean_absolute_difference_as_percent_of_the_mean_size": 7.9, "mean_absolute_difference_in_changes_between_members_as_percent_of_their_mean_size": 10.0}, "RPBE against r²SCAN+rVV10": {"on_each_member's_sign": {"agree": 8, "disagree": 0}, "on_each_pair's_order": {"agree": 21, "disagree": 2, "too_close_to_tell": 5}, "mean_difference": 0.124, "mean_absolute_difference_as_percent_of_the_mean_size": 48.7, "mean_absolute_difference_in_changes_between_members_as_percent_of_their_mean_size": 67.4}}}, {"quantity": "the saddle's energy from the gas, in eV", "methods_and_checks": ["A model of a step in thermal atomic layer etching. Materials and reagents are varied systematically, so this pair needn't be a known or workable etch. A star marks what is bound to the surface. Each gas is the one written molecule, though some would condense or form dimers, as those of Al and Ga do strongly. Plane-wave PAW DFT on slabs in the DFT code, with no zero-point terms. A learned potential proposed the structures, r²SCAN+rVV10 converged them, and any other method is a single point on those. This sort of step hasn't been checked against measurements on surfaces. RPBE has no dispersion term, so can put a state that dispersion binds, as it does a large adsorbed molecule, far too high. The methods' agreement is therefore also counted without it. A search with twice the effort and another seed led DFT to a highest saddle or a product over 0.1 eV lower in 8 of 28 repeated cases (by up to 1.19 eV), and to another sort of outcome in 3. On bare oxides alone, it found a lower one in 4 of 7."], "members": [{"member": "amorphous SiO₂ with 1.4 free OH per nm²", "note": "O* + Hacac → O–H* + acac*. acac is acetylacetonate. H goes to a bridging O of the same Si atom. No path was converged up to one of its minima, so a higher saddle may lie there. The reacting Si is in a strained three-membered ring, so it's probably more reactive than most of a silica surface. It's on the prepared surface, which can rebuild to a lower form. Its own record lists a doubt.", "r²SCAN+rVV10": 0.08, "HSE06-D3(BJ)": 0.12, "rev-vdW-DF2": 0.23, "RPBE": 1.18, "ωB97M-V": 0.1}, {"member": "bare CuO(111)", "note": "O* + Hacac → O–H* + acac*. acac is acetylacetonate. H goes to a bridging O of the same Cu atom. A path with no barrier was found."}, {"member": "bare Cu₂O(111)", "note": "O* + Hacac → O–H* + acac*. acac is acetylacetonate. H goes to a bridging O that isn't bonded to that Cu atom. Its own record lists a doubt.", "r²SCAN+rVV10": -1.41, "HSE06-D3(BJ)": -1.59, "rev-vdW-DF2": -1.18, "RPBE": -0.33}, {"member": "bare MgO(100)", "note": "O* + Hacac → O–H* + acac*. acac is acetylacetonate. H goes to a bridging O of the same Mg atom. A path with no barrier was found."}, {"member": "bare NiO(100)", "note": "O* + Hacac → O–H* + acac*. acac is acetylacetonate. H goes to a bridging O of the same Ni atom. A path with no barrier was found."}, {"member": "bare amorphous Al₂O₃", "note": "O* + Hacac → O–H* + acac*. acac is acetylacetonate. H goes to a bridging O of the same Al atom. A path with no barrier was found."}, {"member": "bare amorphous HfO₂", "note": "O* + Hacac → O–H* + acac*. acac is acetylacetonate. H goes to a bridging O that isn't bonded to that Hf atom. The path starts with the molecule's hydrogen bond already open. A path with no barrier was found."}, {"member": "bare anatase TiO₂(101)", "note": "O* + Hacac → O–H* + acac*. acac is acetylacetonate. H goes to a bridging O that isn't bonded to that Ti atom. DFT also followed a path whose top lies 0.17 eV lower. Its own record lists a doubt.", "r²SCAN+rVV10": -0.93, "HSE06-D3(BJ)": -0.84, "rev-vdW-DF2": -0.72, "RPBE": 0.39, "ωB97M-V": -0.84}, {"member": "bare bixbyite In₂O₃(111)", "note": "No reliable value was found."}, {"member": "bare bixbyite Sc₂O₃(111)", "note": "O* + Hacac → O–H* + acac*. acac is acetylacetonate. H goes to a bridging O of the same Sc atom. Its own record lists a doubt.", "r²SCAN+rVV10": -1.44, "HSE06-D3(BJ)": -1.47, "rev-vdW-DF2": -1.14, "RPBE": 0.19, "ωB97M-V": -1.49}, {"member": "bare bixbyite Y₂O₃(111)", "note": "O* + Hacac → O–H* + acac*. acac is acetylacetonate. H goes to a bridging O of the same Y atom. Its own record lists a doubt.", "r²SCAN+rVV10": -1.5, "HSE06-D3(BJ)": -1.49, "rev-vdW-DF2": -1.24, "RPBE": 0.01, "ωB97M-V": -1.57}, {"member": "bare hexagonal La₂O₃(0001)", "note": "O* + Hacac → O–H* + acac*. acac is acetylacetonate. H goes to a bridging O of the same La atom.", "r²SCAN+rVV10": -1.05, "HSE06-D3(BJ)": -1.19, "rev-vdW-DF2": -0.84, "RPBE": 0.22, "ωB97M-V": -1.15}, {"member": "bare monoclinic HfO₂(-111)", "note": "O* + Hacac → O–H* + acac*. acac is acetylacetonate. H goes to a bridging O of the same Hf atom. A path with no barrier was found."}, {"member": "bare monoclinic WO₃(001)", "note": "O* + Hacac → O–H* + acac*. acac is acetylacetonate. H goes to a bridging O that isn't bonded to that W atom. No path was converged up to one of its minima, so a higher saddle may lie there. Other bonds have also changed by the path's end. The gap all but closes on the way. Its path's highest saddle is another motion's."}, {"member": "bare monoclinic ZrO₂(-111)", "note": "O* + Hacac → O–H* + acac*. acac is acetylacetonate. H goes to a bridging O of the same Zr atom. A path with no barrier was found."}, {"member": "bare rutile SnO₂(110)", "note": "O* + Hacac → O–H* + acac*. acac is acetylacetonate. H goes to a bridging O that isn't bonded to that Sn atom. The path starts with the molecule's hydrogen bond already open. The gap all but closes on the way. A path with no barrier was found."}, {"member": "bare rutile TiO₂(110)", "note": "O* + Hacac → O–H* + acac*. acac is acetylacetonate. H goes to a bridging O that isn't bonded to that Ti atom. Its own record lists a doubt.", "r²SCAN+rVV10": -1.31, "HSE06-D3(BJ)": -1.33, "rev-vdW-DF2": -1.02, "RPBE": 0.52, "ωB97M-V": -1.45}, {"member": "bare wurtzite ZnO(10-10)", "note": "O* + Hacac → O–H* + acac*. acac is acetylacetonate. H goes to a bridging O of the same Zn atom. A path with no barrier was found."}, {"member": "bare α-Al₂O₃(0001)", "note": "O* + Hacac → O–H* + acac*. acac is acetylacetonate. H goes to a bridging O of the same Al atom. A path with no barrier was found."}, {"member": "bare α-MoO₃(010)", "note": "O* + Hacac → O–H* + acac*. acac is acetylacetonate. H goes to a terminal O of the same Mo atom. The gap all but closes on the way. HSE06-D3(BJ) is less sure here. Its own record lists a doubt.", "r²SCAN+rVV10": 0.58, "HSE06-D3(BJ)": 0.82, "rev-vdW-DF2": 0.76, "RPBE": 2.11}, {"member": "bare β-Ga₂O₃(010)", "note": "O* + Hacac → O–H* + acac*. acac is acetylacetonate. H goes to a bridging O of the same Ga atom. It's on the prepared surface, which can rebuild to a lower form. A path with no barrier was found."}], "agreement": {"margin": 0.03, "all methods but RPBE": {"on_each_member's_sign": {"agree": 8, "disagree": 0}, "on_each_pair's_order": {"agree": 25, "disagree": 1, "too_close_to_tell": 2}}, "all methods": {"on_each_member's_sign": {"agree": 3, "disagree": 4, "too_close_to_tell": 1}, "on_each_pair's_order": {"agree": 22, "disagree": 3, "too_close_to_tell": 3}}, "HSE06-D3(BJ) against r²SCAN+rVV10": {"on_each_member's_sign": {"agree": 8, "disagree": 0}, "on_each_pair's_order": {"agree": 25, "disagree": 1, "too_close_to_tell": 2}, "mean_difference": 0.00125, "mean_absolute_difference_as_percent_of_the_mean_size": 9.0, "mean_absolute_difference_in_changes_between_members_as_percent_of_their_mean_size": 18.1}, "rev-vdW-DF2 against r²SCAN+rVV10": {"on_each_member's_sign": {"agree": 8, "disagree": 0}, "on_each_pair's_order": {"agree": 27, "disagree": 0, "too_close_to_tell": 1}, "mean_difference": 0.229, "mean_absolute_difference_as_percent_of_the_mean_size": 22.0, "mean_absolute_difference_in_changes_between_members_as_percent_of_their_mean_size": 7.4}, "ωB97M-V against r²SCAN+rVV10": {"on_each_member's_sign": {"agree": 6, "disagree": 0}, "on_each_pair's_order": {"agree": 15, "disagree": 0}, "mean_difference": -0.0417, "mean_absolute_difference_as_percent_of_the_mean_size": 7.4, "mean_absolute_difference_in_changes_between_members_as_percent_of_their_mean_size": 15.8}, "RPBE against r²SCAN+rVV10": {"on_each_member's_sign": {"agree": 3, "disagree": 4, "too_close_to_tell": 1}, "on_each_pair's_order": {"agree": 23, "disagree": 3, "too_close_to_tell": 2}, "mean_difference": 1.41, "mean_absolute_difference_as_percent_of_the_mean_size": 135.8, "mean_absolute_difference_in_changes_between_members_as_percent_of_their_mean_size": 37.2}}}, {"quantity": "the adsorption energy, in eV", "methods_and_checks": ["A model of a step in thermal atomic layer etching. Materials and reagents are varied systematically, so this pair needn't be a known or workable etch. A star marks what is bound to the surface. Each gas is the one written molecule, though some would condense or form dimers, as those of Al and Ga do strongly. Plane-wave PAW DFT on slabs in the DFT code, with no zero-point terms. A learned potential proposed the structures, r²SCAN+rVV10 converged them, and any other method is a single point on those. This sort of step hasn't been checked against measurements on surfaces. RPBE has no dispersion term, so can put a state that dispersion binds, as it does a large adsorbed molecule, far too high. The methods' agreement is therefore also counted without it. A search with twice the effort and another seed led DFT to a highest saddle or a product over 0.1 eV lower in 8 of 28 repeated cases (by up to 1.19 eV), and to another sort of outcome in 3. On bare oxides alone, it found a lower one in 4 of 7."], "members": [{"member": "amorphous SiO₂ with 1.4 free OH per nm²", "note": "O* + Hacac → O–H* + acac*. acac is acetylacetonate. The reacting Si is in a strained three-membered ring, so it's probably more reactive than most of a silica surface. It's on the prepared surface, which can rebuild to a lower form. Its own record lists a doubt.", "r²SCAN+rVV10": -1.81, "HSE06-D3(BJ)": -1.77, "rev-vdW-DF2": -1.62, "RPBE": -0.29, "ωB97M-V": -1.81}, {"member": "bare CuO(111)", "note": "O* + Hacac → O–H* + acac*. acac is acetylacetonate. RPBE and rev-vdW-DF2 are less sure here. Its own record lists a doubt.", "r²SCAN+rVV10": -1.34, "HSE06-D3(BJ)": -1.17, "rev-vdW-DF2": -0.82, "RPBE": 0.6}, {"member": "bare Cu₂O(111)", "note": "O* + Hacac → O–H* + acac*. acac is acetylacetonate. Its own record lists a doubt.", "r²SCAN+rVV10": -1.47, "HSE06-D3(BJ)": -1.56, "rev-vdW-DF2": -1.25, "RPBE": -0.42}, {"member": "bare MgO(100)", "note": "O* + Hacac → O–H* + acac*. acac is acetylacetonate.", "r²SCAN+rVV10": -0.96, "HSE06-D3(BJ)": -1.07, "rev-vdW-DF2": -0.75, "RPBE": 0.22, "ωB97M-V": -0.97}, {"member": "bare NiO(100)", "note": "O* + Hacac → O–H* + acac*. acac is acetylacetonate. HSE06-D3(BJ) is less sure here.", "r²SCAN+rVV10": -1.29, "HSE06-D3(BJ)": -1.08, "rev-vdW-DF2": -1.02, "RPBE": 0.33, "ωB97M-V": -1.16}, {"member": "bare amorphous Al₂O₃", "note": "O* + Hacac → O–H* + acac*. acac is acetylacetonate. Its own record lists a doubt. ", "r²SCAN+rVV10": -1.84, "HSE06-D3(BJ)": -1.78, "rev-vdW-DF2": -1.75, "RPBE": -0.71, "ωB97M-V": -1.95}, {"member": "bare amorphous HfO₂", "note": "O* + Hacac → O–H* + acac*. acac is acetylacetonate. Its own record lists a doubt. ", "r²SCAN+rVV10": -1.93, "HSE06-D3(BJ)": -1.93, "rev-vdW-DF2": -1.64, "RPBE": -0.49, "ωB97M-V": -2.01}, {"member": "bare anatase TiO₂(101)", "note": "O* + Hacac → O–H* + acac*. acac is acetylacetonate. Its own record lists a doubt.", "r²SCAN+rVV10": -1.33, "HSE06-D3(BJ)": -1.34, "rev-vdW-DF2": -1.08, "RPBE": 0.07, "ωB97M-V": -1.36}, {"member": "bare bixbyite In₂O₃(111)", "note": "O* + Hacac → O–H* + acac*. acac is acetylacetonate. ", "r²SCAN+rVV10": -1.6, "HSE06-D3(BJ)": -1.5, "rev-vdW-DF2": -1.21, "RPBE": 0.16, "ωB97M-V": -1.63}, {"member": "bare bixbyite Sc₂O₃(111)", "note": "O* + Hacac → O–H* + acac*. acac is acetylacetonate. Its own record lists a doubt.", "r²SCAN+rVV10": -1.61, "HSE06-D3(BJ)": -1.63, "rev-vdW-DF2": -1.3, "RPBE": 0.09, "ωB97M-V": -1.69}, {"member": "bare bixbyite Y₂O₃(111)", "note": "O* + Hacac → O–H* + acac*. acac is acetylacetonate. Its own record lists a doubt. ", "r²SCAN+rVV10": -1.67, "HSE06-D3(BJ)": -1.64, "rev-vdW-DF2": -1.4, "RPBE": -0.09, "ωB97M-V": -1.73}, {"member": "bare hexagonal La₂O₃(0001)", "note": "O* + Hacac → O–H* + acac*. acac is acetylacetonate. ", "r²SCAN+rVV10": -1.09, "HSE06-D3(BJ)": -1.2, "rev-vdW-DF2": -0.89, "RPBE": 0.18, "ωB97M-V": -1.18}, {"member": "bare monoclinic HfO₂(-111)", "note": "O* + Hacac → O–H* + acac*. acac is acetylacetonate. ", "r²SCAN+rVV10": -1.78, "HSE06-D3(BJ)": -1.73, "rev-vdW-DF2": -1.45, "RPBE": -0.01, "ωB97M-V": -1.86}, {"member": "bare monoclinic WO₃(001)", "note": "O* + Hacac → O–H* + acac*. acac is acetylacetonate. The gap all but closes on the way. HSE06-D3(BJ) is less sure here. Its own record lists a doubt.", "r²SCAN+rVV10": -1.41, "HSE06-D3(BJ)": -1.18, "rev-vdW-DF2": -1.13, "RPBE": 0.13}, {"member": "bare monoclinic ZrO₂(-111)", "note": "O* + Hacac → O–H* + acac*. acac is acetylacetonate.", "r²SCAN+rVV10": -1.67, "HSE06-D3(BJ)": -1.68, "rev-vdW-DF2": -1.4, "RPBE": -0.01, "ωB97M-V": -1.78}, {"member": "bare rutile SnO₂(110)", "note": "O* + Hacac → O–H* + acac*. acac is acetylacetonate. The gap all but closes on the way. Its own record lists a doubt.", "r²SCAN+rVV10": -2.22, "HSE06-D3(BJ)": -2.09, "rev-vdW-DF2": -1.74, "RPBE": -0.22, "ωB97M-V": -2.36}, {"member": "bare rutile TiO₂(110)", "note": "O* + Hacac → O–H* + acac*. acac is acetylacetonate. Its own record lists a doubt.", "r²SCAN+rVV10": -1.7, "HSE06-D3(BJ)": -1.69, "rev-vdW-DF2": -1.38, "RPBE": 0.16, "ωB97M-V": -1.78}, {"member": "bare wurtzite ZnO(10-10)", "note": "O* + Hacac → O–H* + acac*. acac is acetylacetonate.", "r²SCAN+rVV10": -1.56, "HSE06-D3(BJ)": -1.43, "rev-vdW-DF2": -1.24, "RPBE": -0.03, "ωB97M-V": -1.53}, {"member": "bare α-Al₂O₃(0001)", "note": "O* + Hacac → O–H* + acac*. acac is acetylacetonate.", "r²SCAN+rVV10": -2.11, "HSE06-D3(BJ)": -2.15, "rev-vdW-DF2": -1.85, "RPBE": -0.61, "ωB97M-V": -2.16}, {"member": "bare α-MoO₃(010)", "note": "O* + Hacac → O–H* + acac*. acac is acetylacetonate. The gap all but closes on the way. HSE06-D3(BJ) is less sure here. Its own record lists a doubt.", "r²SCAN+rVV10": -0.41, "HSE06-D3(BJ)": -0.38, "rev-vdW-DF2": -0.32, "RPBE": 0.25}, {"member": "bare β-Ga₂O₃(010)", "note": "O* + Hacac → O–H* + acac*. acac is acetylacetonate. It's on the prepared surface, which can rebuild to a lower form. ", "r²SCAN+rVV10": -2.02, "HSE06-D3(BJ)": -1.87, "rev-vdW-DF2": -1.6, "RPBE": -0.31, "ωB97M-V": -2.01}], "agreement": {"margin": 0.03, "all methods but RPBE": {"on_each_member's_sign": {"agree": 21, "disagree": 0}, "on_each_pair's_order": {"agree": 183, "disagree": 11, "too_close_to_tell": 16}}, "all methods": {"on_each_member's_sign": {"agree": 8, "disagree": 10, "too_close_to_tell": 3}, "on_each_pair's_order": {"agree": 152, "disagree": 37, "too_close_to_tell": 21}}, "HSE06-D3(BJ) against r²SCAN+rVV10": {"on_each_member's_sign": {"agree": 21, "disagree": 0}, "on_each_pair's_order": {"agree": 192, "disagree": 6, "too_close_to_tell": 12}, "mean_difference": 0.0452, "mean_absolute_difference_as_percent_of_the_mean_size": 5.3, "mean_absolute_difference_in_changes_between_members_as_percent_of_their_mean_size": 24.9}, "rev-vdW-DF2 against r²SCAN+rVV10": {"on_each_member's_sign": {"agree": 21, "disagree": 0}, "on_each_pair's_order": {"agree": 191, "disagree": 7, "too_close_to_tell": 12}, "mean_difference": 0.285, "mean_absolute_difference_as_percent_of_the_mean_size": 18.2, "mean_absolute_difference_in_changes_between_members_as_percent_of_their_mean_size": 26.3}, "ωB97M-V against r²SCAN+rVV10": {"on_each_member's_sign": {"agree": 17, "disagree": 0}, "on_each_pair's_order": {"agree": 126, "disagree": 0, "too_close_to_tell": 10}, "mean_difference": -0.0459, "mean_absolute_difference_as_percent_of_the_mean_size": 4.0, "mean_absolute_difference_in_changes_between_members_as_percent_of_their_mean_size": 18.2}, "RPBE against r²SCAN+rVV10": {"on_each_member's_sign": {"agree": 8, "disagree": 10, "too_close_to_tell": 3}, "on_each_pair's_order": {"agree": 158, "disagree": 34, "too_close_to_tell": 18}, "mean_difference": 1.52, "mean_absolute_difference_as_percent_of_the_mean_size": 97.0, "mean_absolute_difference_in_changes_between_members_as_percent_of_their_mean_size": 78.0}}}, {"quantity": "the reaction energy, in eV", "methods_and_checks": ["A model of a step in thermal atomic layer etching. Materials and reagents are varied systematically, so this pair needn't be a known or workable etch. A star marks what is bound to the surface. Each gas is the one written molecule, though some would condense or form dimers, as those of Al and Ga do strongly. Plane-wave PAW DFT on slabs in the DFT code, with no zero-point terms. A learned potential proposed the structures, r²SCAN+rVV10 converged them, and any other method is a single point on those. This sort of step hasn't been checked against measurements on surfaces. RPBE has no dispersion term, so can put a state that dispersion binds, as it does a large adsorbed molecule, far too high. The methods' agreement is therefore also counted without it. A search with twice the effort and another seed led DFT to a highest saddle or a product over 0.1 eV lower in 8 of 28 repeated cases (by up to 1.19 eV), and to another sort of outcome in 3. On bare oxides alone, it found a lower one in 4 of 7."], "members": [{"member": "amorphous SiO₂ with 1.4 free OH per nm²", "note": "O* + Hacac → O–H* + acac*. acac is acetylacetonate. The reacting Si is in a strained three-membered ring, so it's probably more reactive than most of a silica surface. It's on the prepared surface, which can rebuild to a lower form. The surface after is in the lowest form that was found with the ligand on that atom, and not the path's own. The surface's own O may have changed sites or bonds in it. Its own record lists a doubt. ", "r²SCAN+rVV10": -2.44, "rev-vdW-DF2": -2.05, "RPBE": -0.53, "HSE06-D3(BJ)": -2.38, "ωB97M-V": -2.44}, {"member": "bare CuO(111)", "note": "O* + Hacac → O–H* + acac*. acac is acetylacetonate. The surface after is in the lowest form that was found with the ligand on that atom, and not the path's own. The surface's own O may have changed sites or bonds in it. Its own record lists a doubt.", "r²SCAN+rVV10": -2.32, "HSE06-D3(BJ)": -2.34}, {"member": "bare Cu₂O(111)", "note": "O* + Hacac → O–H* + acac*. acac is acetylacetonate. Its own record lists a doubt.", "r²SCAN+rVV10": -1.41, "HSE06-D3(BJ)": -1.61, "rev-vdW-DF2": -1.17, "RPBE": -0.32}, {"member": "bare MgO(100)", "note": "O* + Hacac → O–H* + acac*. acac is acetylacetonate.", "r²SCAN+rVV10": -1.43, "HSE06-D3(BJ)": -1.56, "rev-vdW-DF2": -1.09, "RPBE": -0.05, "ωB97M-V": -1.46}, {"member": "bare NiO(100)", "note": "O* + Hacac → O–H* + acac*. acac is acetylacetonate. HSE06-D3(BJ) is less sure here.", "r²SCAN+rVV10": -1.41, "HSE06-D3(BJ)": -1.23, "rev-vdW-DF2": -0.95, "RPBE": 0.67, "ωB97M-V": -1.4}, {"member": "bare amorphous Al₂O₃", "note": "O* + Hacac → O–H* + acac*. acac is acetylacetonate. The surface after is in the lowest form that was found with the ligand on that atom, and not the path's own. The surface's own O may have changed sites or bonds in it. Its own record lists a doubt.", "r²SCAN+rVV10": -3.17, "rev-vdW-DF2": -2.98, "RPBE": -2.13, "HSE06-D3(BJ)": -3.08, "ωB97M-V": -3.22}, {"member": "bare amorphous HfO₂", "note": "O* + Hacac → O–H* + acac*. acac is acetylacetonate. The surface after is in the lowest form that was found with the ligand on that atom, and not the path's own. The surface's own O may have changed sites or bonds in it. Its own record lists a doubt.", "r²SCAN+rVV10": -3.21, "rev-vdW-DF2": -2.75, "RPBE": -1.45, "HSE06-D3(BJ)": -3.22, "ωB97M-V": -3.36}, {"member": "bare anatase TiO₂(101)", "note": "O* + Hacac → O–H* + acac*. acac is acetylacetonate. Its own record lists a doubt.", "r²SCAN+rVV10": -1.53, "HSE06-D3(BJ)": -1.49, "rev-vdW-DF2": -1.19, "RPBE": -0.05, "ωB97M-V": -1.55}, {"member": "bare bixbyite In₂O₃(111)", "note": "O* + Hacac → O–H* + acac*. acac is acetylacetonate. It's to the lowest product that was found, and not the path's own. In that product the ligand is mainly on another metal atom than the reacting one.", "r²SCAN+rVV10": -2.72, "HSE06-D3(BJ)": -2.61, "rev-vdW-DF2": -2.14, "RPBE": -0.78, "ωB97M-V": -2.84}, {"member": "bare bixbyite Sc₂O₃(111)", "note": "O* + Hacac → O–H* + acac*. acac is acetylacetonate. It's to the lowest product that was found, and not the path's own. In that product the ligand is mainly on another metal atom than the reacting one. Its own record lists a doubt.", "r²SCAN+rVV10": -2.86, "HSE06-D3(BJ)": -2.94, "rev-vdW-DF2": -2.47, "RPBE": -1.29, "ωB97M-V": -3.1}, {"member": "bare bixbyite Y₂O₃(111)", "note": "O* + Hacac → O–H* + acac*. acac is acetylacetonate. It's to the lowest product that was found, and not the path's own. In that product the ligand is mainly on another metal atom than the reacting one. Its own record lists a doubt.", "r²SCAN+rVV10": -3.44, "HSE06-D3(BJ)": -3.46, "rev-vdW-DF2": -3.04, "RPBE": -1.81, "ωB97M-V": -3.67}, {"member": "bare hexagonal La₂O₃(0001)", "note": "O* + Hacac → O–H* + acac*. acac is acetylacetonate. The surface after is in the lowest form that was found with the ligand on that atom, and not the path's own. The surface's own O may have changed sites or bonds in it.", "r²SCAN+rVV10": -1.94, "rev-vdW-DF2": -1.58, "RPBE": -0.34, "HSE06-D3(BJ)": -2.06, "ωB97M-V": -2.03}, {"member": "bare monoclinic HfO₂(-111)", "note": "O* + Hacac → O–H* + acac*. acac is acetylacetonate. The surface after is in the lowest form that was found with the ligand on that atom, and not the path's own. The surface's own O may have changed sites or bonds in it.", "r²SCAN+rVV10": -2.87, "rev-vdW-DF2": -2.39, "RPBE": -0.9, "HSE06-D3(BJ)": -2.82, "ωB97M-V": -3.03}, {"member": "bare monoclinic WO₃(001)", "note": "O* + Hacac → O–H* + acac*. acac is acetylacetonate. The gap all but closes on the way. Other bonds changed too, so its value isn't this step's."}, {"member": "bare monoclinic ZrO₂(-111)", "note": "O* + Hacac → O–H* + acac*. acac is acetylacetonate. The surface after is in the lowest form that was found with the ligand on that atom, and not the path's own. The surface's own O may have changed sites or bonds in it.", "r²SCAN+rVV10": -2.66, "rev-vdW-DF2": -2.25, "RPBE": -0.78, "HSE06-D3(BJ)": -2.64, "ωB97M-V": -2.87}, {"member": "bare rutile SnO₂(110)", "note": "O* + Hacac → O–H* + acac*. acac is acetylacetonate. The gap all but closes on the way. Its own record lists a doubt.", "r²SCAN+rVV10": -3.22, "HSE06-D3(BJ)": -3.16, "rev-vdW-DF2": -2.56, "RPBE": -1.08, "ωB97M-V": -3.46}, {"member": "bare rutile TiO₂(110)", "note": "O* + Hacac → O–H* + acac*. acac is acetylacetonate. Its own record lists a doubt.", "r²SCAN+rVV10": -2.28, "HSE06-D3(BJ)": -2.32, "rev-vdW-DF2": -1.87, "RPBE": -0.25, "ωB97M-V": -2.4}, {"member": "bare wurtzite ZnO(10-10)", "note": "O* + Hacac → O–H* + acac*. acac is acetylacetonate. The surface after is in the lowest form that was found with the ligand on that atom, and not the path's own. The surface's own O may have changed sites or bonds in it.", "r²SCAN+rVV10": -2.41, "rev-vdW-DF2": -2.06, "RPBE": -1.08, "HSE06-D3(BJ)": -2.34, "ωB97M-V": -2.51}, {"member": "bare α-Al₂O₃(0001)", "note": "O* + Hacac → O–H* + acac*. acac is acetylacetonate. The surface after is in the lowest form that was found with the ligand on that atom, and not the path's own. The surface's own O may have changed sites or bonds in it.", "r²SCAN+rVV10": -3.4, "rev-vdW-DF2": -3.04, "RPBE": -1.83, "HSE06-D3(BJ)": -3.41, "ωB97M-V": -3.42}, {"member": "bare α-MoO₃(010)", "note": "O* + Hacac → O–H* + acac*. acac is acetylacetonate. The gap all but closes on the way. HSE06-D3(BJ) is less sure here. It's to the lowest product that was found, and not the path's own. Its own record lists a doubt.", "r²SCAN+rVV10": -0.19, "HSE06-D3(BJ)": -0.02, "rev-vdW-DF2": 0.03, "RPBE": 1.63}, {"member": "bare β-Ga₂O₃(010)", "note": "O* + Hacac → O–H* + acac*. acac is acetylacetonate. It's on the prepared surface, which can rebuild to a lower form. The surface after is in the lowest form that was found with the ligand on that atom, and not the path's own. The surface's own O may have changed sites or bonds in it. In that form, 1 of the surface's own O has changed site. That state's energy includes this, on which the methods can differ much.", "r²SCAN+rVV10": -3.84, "rev-vdW-DF2": -3.28, "RPBE": -2.25, "HSE06-D3(BJ)": -3.82, "ωB97M-V": -3.91}], "agreement": {"margin": 0.03, "all methods but RPBE": {"on_each_member's_sign": {"agree": 19, "disagree": 0, "too_close_to_tell": 1}, "on_each_pair's_order": {"agree": 174, "disagree": 8, "too_close_to_tell": 8}}, "all methods": {"on_each_member's_sign": {"agree": 18, "disagree": 2}, "on_each_pair's_order": {"agree": 164, "disagree": 16, "too_close_to_tell": 10}}, "HSE06-D3(BJ) against r²SCAN+rVV10": {"on_each_member's_sign": {"agree": 19, "disagree": 0, "too_close_to_tell": 1}, "on_each_pair's_order": {"agree": 178, "disagree": 2, "too_close_to_tell": 10}, "mean_difference": 0.012, "mean_absolute_difference_as_percent_of_the_mean_size": 3.1, "mean_absolute_difference_in_changes_between_members_as_percent_of_their_mean_size": 10.8}, "rev-vdW-DF2 against r²SCAN+rVV10": {"on_each_member's_sign": {"agree": 18, "disagree": 0, "too_close_to_tell": 1}, "on_each_pair's_order": {"agree": 160, "disagree": 3, "too_close_to_tell": 8}, "mean_difference": 0.4, "mean_absolute_difference_as_percent_of_the_mean_size": 16.4, "mean_absolute_difference_in_changes_between_members_as_percent_of_their_mean_size": 12.8}, "ωB97M-V against r²SCAN+rVV10": {"on_each_member's_sign": {"agree": 17, "disagree": 0}, "on_each_pair's_order": {"agree": 130, "disagree": 1, "too_close_to_tell": 5}, "mean_difference": -0.108, "mean_absolute_difference_as_percent_of_the_mean_size": 4.1, "mean_absolute_difference_in_changes_between_members_as_percent_of_their_mean_size": 11.8}, "RPBE against r²SCAN+rVV10": {"on_each_member's_sign": {"agree": 17, "disagree": 2}, "on_each_pair's_order": {"agree": 149, "disagree": 11, "too_close_to_tell": 11}, "mean_difference": 1.67, "mean_absolute_difference_as_percent_of_the_mean_size": 68.5, "mean_absolute_difference_in_changes_between_members_as_percent_of_their_mean_size": 35.0}}}]}